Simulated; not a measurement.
{"material": "amorphous Si₅₆Al₄₄ oxynitride with 39% N", "family": "silicate, aluminate and oxynitride glasses", "design": {"Al": 44, "Mg": 0, "Sr": 0, "La": 0, "Y": 0, "Sc": 0, "Ta": 0, "Ti": 0, "nitrogen": 39}, "nominal_atomic_percent": {"Si": 22.49, "Al": 17.67, "O": 36.5, "N": 23.33}, "method": "One small cell of this glass, which a learned potential quenched from the melt. r²SCAN in the DFT code relaxed the atoms without spin, in a cell whose volume the potential had set, and HSE06 was run on the result. A gap lies between a cell's highest filled and lowest empty levels at Γ, so tail and defect states count. The formation energy is from the elements' crystals and O₂ and N₂ molecules, with no correction. The quench is many orders of magnitude faster than any real melt's, and the glass has no hydrogen or pores, so a deposited film may be denser or lighter. This composition may crystallise, unmix or lose nitrogen when it is really melted.", "check_against_measurements": "None of these values has been checked against measurements.", "atoms_in_the_cell": {"Al": 14, "N": 18, "O": 30, "Si": 18}, "shows_crystalline_order": false, "formation_energy_ev_per_atom": -2.215, "r2scan_gap_ev": 3.538, "hse06_gap_ev": 4.473, "relaxation": {"converged": true, "steps": 6, "energy_change_ev": -0.105, "largest_force_left_ev_per_angstrom": 0.012}, "structure_from_the_learned_potential": {"cubic_cell_side_angstrom": 9.882, "positions_angstrom": {"Al": [[5.257, 2.18, 8.43], [9.335, 1.743, 3.176], [2.956, 8.293, 6.642], [2.737, 1.728, 6.492], [5.723, 9.593, 9.765], [9.495, 3.384, 0.088], [1.139, 0.208, 8.601], [9.634, 0.434, 6.103], [5.314, 6.345, 7.022], [7.266, 3.553, 1.812], [3.226, 6.058, 4.925], [9.255, 4.449, 4.406], [2.139, 5.586, 0.339], [7.049, 4.853, 8.799]], "N": [[2.384, 0.223, 0.076], [3.704, 2.709, 7.675], [3.909, 5.485, 1.094], [6.534, 6.302, 5.624], [2.007, 7.166, 5.627], [8.456, 2.203, 1.372], [0.52, 3.199, 3.816], [7.898, 4.65, 0.475], [6.743, 8.199, 3.331], [4.446, 8.235, 0.074], [0.413, 0.494, 1.969], [5.048, 0.736, 3.282], [3.702, 0.139, 5.928], [9.36, 6.046, 5.24], [4.689, 7.979, 7.133], [6.665, 3.223, 8.045], [3.168, 4.592, 3.719], [7.354, 9.405, 0.848]], "O": [[8.152, 3.996, 5.859], [1.16, 2.567, 0.297], [0.494, 5.02, 0.951], [2.91, 1.999, 4.617], [8.358, 1.485, 6.516], [2.558, 9.524, 3.399], [0.344, 0.636, 4.458], [4.381, 7.235, 4.335], [1.989, 3.724, 6.056], [8.761, 7.125, 1.654], [1.207, 1.004, 7.035], [9.301, 3.327, 8.232], [5.403, 3.3, 2.168], [6.33, 9.692, 5.511], [7.964, 5.92, 7.768], [3.953, 5.288, 6.478], [9.417, 0.338, 9.238], [5.758, 5.503, 3.157], [1.925, 7.309, 0.503], [7.765, 0.971, 3.605], [5.48, 5.798, 8.767], [3.074, 1.993, 1.989], [0.364, 8.016, 3.683], [2.311, 4.987, 8.576], [6.37, 6.865, 1.008], [5.196, 1.404, 0.403], [2.084, 8.565, 8.15], [8.342, 4.692, 2.875], [9.609, 8.59, 6.227], [5.634, 0.422, 8.049]], "Si": [[1.807, 1.364, 1.108], [4.952, 6.607, 0.285], [4.69, 1.775, 1.933], [2.08, 3.44, 4.364], [7.336, 7.946, 1.735], [5.219, 9.457, 6.655], [2.773, 8.491, 9.727], [5.937, 6.848, 4.127], [8.743, 0.574, 0.81], [6.551, 9.853, 3.895], [8.009, 5.732, 6.182], [4.412, 4.802, 2.556], [2.995, 4.219, 7.356], [8.117, 2.899, 7.212], [8.909, 5.542, 1.501], [0.938, 9.458, 3.341], [3.625, 0.517, 4.239], [0.398, 7.445, 5.27]]}}, "structure_relaxed_by_dft": {"cubic_cell_side_angstrom": 9.882, "positions_angstrom": {"Al": [[5.259, 2.195, 8.386], [9.361, 1.748, 3.155], [2.948, 8.272, 6.636], [2.729, 1.722, 6.516], [5.733, 9.587, 9.765], [9.511, 3.378, 0.081], [1.131, 0.159, 8.576], [9.626, 0.438, 6.087], [5.316, 6.344, 7.023], [7.274, 3.532, 1.794], [3.222, 6.078, 4.924], [9.245, 4.444, 4.42], [2.119, 5.603, 0.34], [7.057, 4.861, 8.794]], "N": [[2.383, 0.236, 0.047], [3.684, 2.724, 7.689], [3.907, 5.496, 1.1], [6.529, 6.303, 5.629], [1.985, 7.16, 5.622], [8.47, 2.191, 1.35], [0.516, 3.212, 3.808], [7.899, 4.63, 0.466], [6.754, 8.194, 3.34], [4.457, 8.233, 0.063], [0.417, 0.489, 1.952], [5.048, 0.733, 3.302], [3.694, 0.134, 5.94], [9.338, 6.061, 5.21], [4.681, 7.973, 7.13], [6.674, 3.227, 8.042], [3.17, 4.599, 3.734], [7.372, 9.39, 0.852]], "O": [[8.157, 4.006, 5.871], [1.182, 2.602, 0.347], [0.484, 5.023, 0.963], [2.878, 1.995, 4.643], [8.35, 1.487, 6.509], [2.558, 9.523, 3.403], [0.344, 0.643, 4.44], [4.38, 7.244, 4.325], [1.972, 3.743, 6.063], [8.76, 7.109, 1.691], [1.196, 0.991, 7.029], [9.32, 3.31, 8.229], [5.407, 3.29, 2.168], [6.328, 9.677, 5.513], [7.975, 5.913, 7.765], [3.949, 5.299, 6.478], [9.423, 0.353, 9.229], [5.762, 5.505, 3.158], [1.933, 7.326, 0.518], [7.773, 0.979, 3.605], [5.486, 5.808, 8.771], [3.088, 1.977, 1.989], [0.36, 8.028, 3.674], [2.321, 5.024, 8.573], [6.378, 6.853, 1.019], [5.217, 1.385, 0.431], [2.091, 8.543, 8.152], [8.331, 4.655, 2.871], [9.598, 8.6, 6.216], [5.621, 0.428, 8.043]], "Si": [[1.807, 1.362, 1.1], [4.961, 6.612, 0.292], [4.7, 1.76, 1.948], [2.071, 3.45, 4.382], [7.339, 7.935, 1.743], [5.206, 9.446, 6.65], [2.787, 8.498, 9.724], [5.93, 6.848, 4.14], [8.76, 0.567, 0.799], [6.565, 9.85, 3.906], [8.007, 5.746, 6.18], [4.409, 4.813, 2.561], [2.987, 4.238, 7.351], [8.13, 2.9, 7.217], [8.893, 5.528, 1.494], [0.937, 9.458, 3.332], [3.61, 0.523, 4.253], [0.383, 7.455, 5.258]]}}, "run_times": ["a learned potential's quench at 7 K/ps in LAMMPS, 4 melts to a run, 4 runs (398 to 401 atoms): 6,037 to 6,148 s each on 4 vCPUs (AMD EPYC).", "a learned potential's quench of 6 small cells in LAMMPS (82 atoms): 255 s on 4 vCPUs (AMD EPYC).", "r²SCAN relaxation, 6 runs (77 to 82 atoms): 12 to 40 s each on 16 vCPUs (AMD EPYC, Intel Xeon).", "r²SCAN single point, 6 runs (77 to 82 atoms): 5 to 12 s each on 16 vCPUs (AMD EPYC, Intel Xeon).", "HSE06 single point, 6 runs (77 to 82 atoms): 11 to 30 s each on 16 vCPUs (AMD EPYC, Intel Xeon)."]}